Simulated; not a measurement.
{"step": "BH2F* → BH2* + F*", "face": "W(110)", "method": "r²SCAN+rVV10 single points in two plane-wave PAW programs, our DFT code and VASP 6.6.1 (at 600 eV, mostly on its GW or hard potentials, with real-space projectors and from a rough start in RPBE), on a saddle and the minima on its two sides, as rev-vdW-DF2 made them from a learned potential's path. They share the slab of 64 atoms, the k-mesh and the smearing. Both values are without spin, so that they can be compared. rev-vdW-DF2 found no moment at the saddle, though r²SCAN may have a lower, magnetic state. The minima needn't be the lowest states of the reactants and products, and a star marks what is adsorbed. This tests the programs, and says nothing of the functional's own error.", "bonded": {"before": "B to 3 W; H to 1 W (×2)", "top": "B to 3 W; H to 1 W (×2); F to 1 W", "after": "B to 3 W; H to 1 W (×2); F to 1 W"}, "top_above_the_minimum_before_it_eV": {"our DFT code": 0.503, "VASP": 0.477, "difference": "0.026 eV, 5.3% of their mean size"}, "top_above_the_minimum_after_it_eV": {"our DFT code": 0.576, "VASP": 0.573, "difference": "0.003 eV, 0.5% of their mean size"}, "run_times": ["r²SCAN+rVV10 single point on a slab in our DFT code, with a search for lower electronic states, 3 runs (68 atoms): 144 to 399 s each on 16 vCPUs (AMD EPYC, Intel Xeon)."]}